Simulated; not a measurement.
{"formula": "Y2S3", "space_group": "P2_1/m", "property": "band gap", "method": {"name": "HSE06, without phonons or spin–orbit coupling, but for the values that name the coupling", "program": "dft", "known_error": "In our tests on 150 semiconductors to which it gave 1 to 4 eV, HSE06 missed the measured gap by 0.3 eV on average, and was up to about 1 eV too narrow in ionic ones."}, "notes": ["The remaining notes are on the crystal's structure and ground state.", "A crystal with this formula and space group has been made, but this one began from another, predicted structure, and needn't have the same arrangement of atoms."], "caution": "The crystal's structure or ground state is in some doubt; see the notes after the results.", "values": {"band_gap_eV": 2.0, "gap_type": "direct", "valence_top_at": "Γ", "conduction_bottom_at": "Γ", "least_direct_gap_eV": 2.0, "band_gap_with_spin_orbit_eV": 1.99}, "measured": ["Measured on Y2S3 (monoclinic, P21/m): band gap 2.58 eV."], "structure": {"cell": {"a": 11.019, "b": 3.946, "c": 11.288, "beta": 108.66}, "sites": [["Y", "2e", 0.0441, 0.25, 0.1899], ["Y", "2e", 0.1612, 0.25, 0.5838], ["Y", "2e", 0.4327, 0.25, 0.3315], ["Y", "2e", 0.6826, 0.25, 0.0036], ["S", "2e", 0.1106, 0.25, 0.9622], ["S", "2e", 0.3984, 0.25, 0.5634], ["S", "2e", 0.477, 0.25, 0.1128], ["S", "2e", 0.7452, 0.25, 0.7768], ["S", "2e", 0.8094, 0.25, 0.2509], ["S", "2e", 0.9185, 0.25, 0.5982]], "relaxed_in": "r²SCAN", "starting_structure": "a guess, made by putting other elements into another crystal's structure, and relaxing or resizing it with learned potentials"}, "ground_state": {"method": "r²SCAN", "program": "dft", "energy_above_hull_meV_per_atom": 16, "band_gap_eV": 1.5, "magnetic_order": "none"}, "notes_on_the_results": {"notes": ["The gap with spin–orbit coupling is HSE06's, less the 0.01 eV that the coupling takes from the gap in r²SCAN on this structure.", "The remaining notes are on the crystal's structure and ground state.", "The crystal lies 16 meV per atom above another structure of this formula, one built by analogy with a form of Tm₂S₃, in space group Ia-3."]}, "run_times": {"this_property": ["HSE06 single point with band energies (20 atoms, 36 k-points, bands at 3 k-points): 45 s on 32 vCPUs (Intel Xeon).", "r²SCAN+SOC single point with band energies (20 atoms, 20 k-points, with a search for the band edges over many further k-points): 18 s on 16 vCPUs (AMD EPYC).", "Together these used 29 vCPU-minutes.", "Of these, the runs added for a study of the band edges with spin–orbit coupling (methods run: r²SCAN+SOC) used 4.8 vCPU-minutes.", "A calculation may also rest on runs that weren't added for it."]}}